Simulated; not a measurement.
{"subject": "Diffusion of the O vacancy, at charge +2, along the (011) twin boundary of HfO2 (monoclinic)", "series": ["Vacancies, alone or with a guest, diffusing along the (011) twin boundary of HfO2 (monoclinic), in which the moving element or its charge changes", "Diffusion of the O vacancy, at charge +2, along grain boundaries of HfO2 (monoclinic), in which the boundary changes"], "method": "Plane-wave PAW r²SCAN, at a cutoff of 540 eV, with no spin–orbit coupling, zero-point energy, tunnelling or entropy. The periodic cell has 324 sites and one defect, 9.5 Å from its images. Its size is fixed, as are the atoms at its second boundary, 17.1 Å away on one side and 15.7 Å on the other side. The perfect crystal's cell has 240 sites, and meshes that are about as dense. A learned potential proposed the defect's forms and the hops between them, some of several atoms at once, within about 4.5 Å of the boundary. An optimiser of ours then relaxed on r²SCAN's forces the forms that might be lowest, and the forms and saddles of the lowest routes, aiming at 0.03 eV/Å, on 2 k-points and with a Gaussian smearing of 0.01 eV. Those runs had no spin. For some lesser hop it found only a path that stays under the route's top, and no saddle. Hops in which atoms pass from site to site in a ring round the cell were left out. Each relaxed hop was traced from end to end, in steps that move no atom by more than about 0.7 Å, so a short one may have no points but its ends and its top. No frequencies were calculated. Each energy is a single point on 2 k-points, with a search for lower electronic states, extrapolated from a smearing of 0.01 eV. In the hybrids that search is the program's lighter one. The other methods are such single points on r²SCAN's deciding structures, on 2 k-points, scaled to their own volume of HfO2: HSE06 (510 eV, lengths × 1), DD-PBE0 (510 eV, lengths × 1.001) and PBEsol (510 eV, lengths × 0.9974). Lengths, charges and moments are r²SCAN's. DD-PBE0 is a dielectric-dependent hybrid, whose share of exact exchange, 0.22, is one over r²SCAN's electronic permittivity of the host. The cell's charge is fixed, on a uniform background, with no correction for its images. Levels are means over the k-points, counted from the perfect crystal's valence edge. One with little share near the defect is the host's. The cell's charge bends the bands, and so shifts them by tenths of an eV or more. A route is a chain of hops that carries the defect on without end, at least partly along the named direction, and its migration barrier is its highest point over that defect's lowest form. Of the host's atoms only O was sent from site to site, so forms and routes with antisites weren't sought, though any that turned up count. They could raise or lower the barrier. The clean boundary has the crystal's composition, and a strongly bound defect may mean that a real one doesn't. Each migration barrier counts from the lowest state in its own cell, so where the boundary binds the mover it can have a higher one than the crystal and still carry more.", "known_errors": "In random cases with a gap, a second search, twice as hard and on another potential, changed the easiest direction's value by 0.14 eV on average (10% of the mean value), and by over 0.1 eV in 2 of 12, and the other direction's by 0.05 eV on average (3% of the mean value), and by over 0.1 eV in 1 of 10. In tests, mostly of metals' grain boundaries, a new search in a cell of about twice the area changed the easiest direction's value by 0.15 eV on average (8% of the mean value), and by over 0.1 eV in 7 of 12, and the other direction's by 0.13 eV on average (6% of the mean value), and by over 0.1 eV in 3 of 11. One ordered boundary or interface at 0 K isn't a real one, which is more disordered and has many routes.", "lab_check": "This sort missed its lab check, of migration barriers in oxides. The mean error of r²SCAN was 2.69 eV for 6 measured activation energies, none in HfO₂ (75% of their size, with all of ours too low). Differences between movers in one oxide were off by 2.33 eV, or 166% of their measured size. A measured one can include the cost of forming the defect, which a migration barrier doesn't.", "clean_boundary": {"method": "r²SCAN", "crystal": "monoclinic", "disorientation_deg": 89.54, "energy_J_m2": 0.725, "excess_volume_A": -0.14, "roomiest_hole_radius_A": 2.13, "roomiest_hole_radius_in_the_bulk_A": 2.03, "repeat_in_coincidence_cells": 1, "found_by": "A search of 1,266 trials on interatomic potentials, ranked by the learned PET-MAD, varied the grains' slide, the boundary's number of atoms and its repeat, at the crystal's composition. r²SCAN relaxed the lowest candidates, and this is the lowest of those that ended soundly, or the simplest that ties with it. Another form lies within 3% of its energy.", "electron's_potential_in_the_upper_grain_over_the_lower_eV": -0.46, "parted_faces": "That work of separation is to the faces that its cut leaves. "}, "gap_of_the_perfect_crystal_eV": {"r²SCAN": 4.59, "HSE06": 5.68, "DD-PBE0": 6.15, "PBEsol": 4.0}, "doubts": ["Some of these results are doubtful; see the notes after them."], "in_the_perfect_crystal": [{"defect": "the O vacancy", "searched": {"PET-MAD": {"starts": 10, "forms": 2, "paths": 21}, "r²SCAN": {"forms": 2, "paths": 1, "further_tops_looked_at": 1}}, "forms": [{"form": "A", "emptiest_O_site_before_it_was_emptied": {"neighbours_A": {"Hf": [2.04, 2.05, 2.14]}, "next_atom_beyond_those_A": 2.53, "Voronoi_volume_A3": 13.2}, "nearest_atom_to_that_site_now_A": 2.16, "levels": {"r²SCAN": {"highest_filled": {"eV": 0.01, "share_near_the_defect": 0.02}, "lowest_empty": {"eV": 3.97, "share_near_the_defect": 0.82}}, "HSE06": {"highest_filled": {"eV": 0.01, "share_near_the_defect": 0.02}, "lowest_empty": {"eV": 5.03, "share_near_the_defect": 0.83}}}, "over_the_lowest_form_eV": {"r²SCAN": 0.0}}, {"form": "B", "emptiest_O_site_before_it_was_emptied": {"neighbours_A": {"Hf": [2.14, 2.16, 2.24, 2.25]}, "next_atom_beyond_those_A": 2.53, "Voronoi_volume_A3": 12.2}, "nearest_atom_to_that_site_now_A": 2.18, "levels": {"r²SCAN": {"highest_filled": {"eV": 0.01, "share_near_the_defect": 0.02}, "lowest_empty": {"eV": 3.8, "share_near_the_defect": 0.83}}}, "over_the_lowest_form_eV": {"r²SCAN": 0.64}}], "main_hops": [{"hop": 1, "between_forms": ["A", "A"], "atoms_that_move_A": [["O", 2.44]], "O_at_the_top": {"neighbours_A": {"Hf": [2.06, 2.24]}, "next_atom_beyond_those_A": 2.54, "Voronoi_volume_A3": 15.1, "Bader_charge_e": -1.39}, "levels": {"r²SCAN": {"highest_filled": {"eV": 0.0, "share_near_the_defect": 0.03}, "lowest_empty": {"eV": 4.22, "share_near_the_defect": 0.81}}, "HSE06": {"highest_filled": {"eV": 0.01, "share_near_the_defect": 0.03}, "lowest_empty": {"eV": 5.26, "share_near_the_defect": 0.81}}}, "top_over_its_two_ends_eV": {"r²SCAN": [0.81, 0.81]}, "top_over_the_lowest_form_eV": {"r²SCAN": 0.81}}], "lowest_route_in_any_direction": {"hops_in_a_repeat": 2, "repeat_A": 5.29, "highest_hop": 1, "migration_barrier_eV": {"r²SCAN": 0.81, "HSE06": 0.84, "DD-PBE0": 0.83, "PBEsol": 0.77}}}], "at_the_boundary": [{"defect": "the O vacancy", "searched": {"PET-MAD": {"starts": 52, "forms": 21, "paths": 154}, "r²SCAN": {"forms": 18, "paths": 3, "further_tops_looked_at": 4}}, "forms": [{"form": "A", "emptiest_O_site_before_it_was_emptied": {"height_A": 0.91, "neighbours_A": {"Hf": [2.02, 2.22, 2.33], "O": [2.47, 2.58]}, "next_atom_beyond_those_A": 2.68, "Voronoi_volume_A3": 12.8}, "nearest_atom_to_that_site_now_A": 1.64, "host_atoms_well_off_their_sites": 1, "levels": {"r²SCAN": {"highest_filled": {"eV": 0.44, "share_near_the_defect": 0.0}, "lowest_empty": {"eV": 4.31, "share_near_the_defect": 0.13}}, "HSE06": {"highest_filled": {"eV": 0.46, "share_near_the_defect": 0.0}, "lowest_empty": {"eV": 5.4, "share_near_the_defect": 0.14}}}, "over_the_lowest_form_eV": {"r²SCAN": 0.0}}, {"form": "B", "emptiest_O_site_before_it_was_emptied": {"height_A": 0.91, "neighbours_A": {"Hf": [2.02, 2.22, 2.33], "O": [2.47, 2.58]}, "next_atom_beyond_those_A": 2.68, "Voronoi_volume_A3": 12.8}, "nearest_atom_to_that_site_now_A": 1.72, "host_atoms_well_off_their_sites": 1, "levels": {"r²SCAN": {"highest_filled": {"eV": 0.42, "share_near_the_defect": 0.0}, "lowest_empty": {"eV": 4.36, "share_near_the_defect": 0.14}}}, "over_the_lowest_form_eV": {"r²SCAN": 0.16}}, {"form": "C", "emptiest_O_site_before_it_was_emptied": {"height_A": 4.15, "neighbours_A": {"Hf": [2.05, 2.05, 2.2]}, "next_atom_beyond_those_A": 2.54, "Voronoi_volume_A3": 13.0}, "nearest_atom_to_that_site_now_A": 2.19, "levels": {"r²SCAN": {"highest_filled": {"eV": 0.33, "share_near_the_defect": 0.0}, "lowest_empty": {"eV": 4.06, "share_near_the_defect": 0.75}}}, "over_the_lowest_form_eV": {"r²SCAN": 1.1}}, {"form": "D", "emptiest_O_site_before_it_was_emptied": {"height_A": 3.0, "neighbours_A": {"Hf": [2.01, 2.1, 2.15]}, "next_atom_beyond_those_A": 2.52, "Voronoi_volume_A3": 12.7}, "nearest_atom_to_that_site_now_A": 2.1, "levels": {"r²SCAN": {"highest_filled": {"eV": 0.36, "share_near_the_defect": 0.0}, "lowest_empty": {"eV": 4.05, "share_near_the_defect": 0.79}}}, "over_the_lowest_form_eV": {"r²SCAN": 1.52}}, {"form": "E", "emptiest_O_site_before_it_was_emptied": {"height_A": 0.35, "neighbours_A": {"Hf": [2.08, 2.14, 2.16, 2.21]}, "next_atom_beyond_those_A": 2.48, "Voronoi_volume_A3": 10.9}, "nearest_atom_to_that_site_now_A": 2.03, "host_atoms_well_off_their_sites": 1, "levels": {"r²SCAN": {"highest_filled": {"eV": 0.43, "share_near_the_defect": 0.0}, "lowest_empty": {"eV": 4.12, "share_near_the_defect": 0.73}}}, "over_the_lowest_form_eV": {"r²SCAN": 1.55}}, {"form": "F", "emptiest_O_site_before_it_was_emptied": {"height_A": 0.35, "neighbours_A": {"Hf": [2.08, 2.14, 2.16, 2.21]}, "next_atom_beyond_those_A": 2.48, "Voronoi_volume_A3": 10.9}, "nearest_atom_to_that_site_now_A": 2.07, "levels": {"r²SCAN": {"highest_filled": {"eV": 0.46, "share_near_the_defect": 0.0}, "lowest_empty": {"eV": 4.03, "share_near_the_defect": 0.74}}}, "over_the_lowest_form_eV": {"r²SCAN": 1.62}}, {"form": "G", "emptiest_O_site_before_it_was_emptied": {"height_A": 4.05, "neighbours_A": {"Hf": [2.15, 2.21, 2.22, 2.23]}, "next_atom_beyond_those_A": 2.52, "Voronoi_volume_A3": 11.9}, "nearest_atom_to_that_site_now_A": 2.18, "levels": {"r²SCAN": {"highest_filled": {"eV": 0.33, "share_near_the_defect": 0.0}, "lowest_empty": {"eV": 3.94, "share_near_the_defect": 0.76}}}, "over_the_lowest_form_eV": {"r²SCAN": 1.67}}, {"form": "H", "emptiest_O_site_before_it_was_emptied": {"height_A": 3.5, "neighbours_A": {"Hf": [2.03, 2.07, 2.15]}, "next_atom_beyond_those_A": 2.5, "Voronoi_volume_A3": 13.4}, "nearest_atom_to_that_site_now_A": 2.1, "host_atoms_well_off_their_sites": 1, "levels": {"r²SCAN": {"highest_filled": {"eV": 0.45, "share_near_the_defect": 0.0}, "lowest_empty": {"eV": 3.97, "share_near_the_defect": 0.75}}}, "over_the_lowest_form_eV": {"r²SCAN": 1.69}}], "main_hops": [{"hop": 1, "between_forms": ["E", "A"], "atoms_that_move_A": [["O", 1.96], ["O", 1.66], ["O", 0.84]], "O_at_the_top": {"height_A": 0.15, "neighbours_A": {"Hf": [1.98, 2.0]}, "next_atom_beyond_those_A": 2.68, "Voronoi_volume_A3": 15.3, "Bader_charge_e": -1.34}, "levels": {"r²SCAN": {"highest_filled": {"eV": 0.43, "share_near_the_defect": 0.0}, "lowest_empty": {"eV": 4.25, "share_near_the_defect": 0.61}}}, "top_over_its_two_ends_eV": {"r²SCAN": [0.06, 1.6]}, "top_over_the_lowest_form_eV": {"r²SCAN": 1.6}}, {"hop": 2, "between_forms": ["E", "A"], "atoms_that_move_A": [["O", 2.22], ["O", 2.13]], "O_at_the_top": {"height_A": 0.99, "neighbours_A": {"Hf": [1.97, 2.23, 2.31], "O": [2.45, 2.53]}, "next_atom_beyond_those_A": 2.68, "Voronoi_volume_A3": 12.7, "Bader_charge_e": -1.33}, "levels": {"r²SCAN": {"highest_filled": {"eV": 0.47, "share_near_the_defect": 0.0}, "lowest_empty": {"eV": 4.29, "share_near_the_defect": 0.35}}, "HSE06": {"highest_filled": {"eV": 0.5, "share_near_the_defect": 0.0}, "lowest_empty": {"eV": 5.37, "share_near_the_defect": 0.34}}}, "top_over_its_two_ends_eV": {"r²SCAN": [0.22, 1.77]}, "top_over_the_lowest_form_eV": {"r²SCAN": 1.77}}, {"hop": 3, "between_forms": ["A", "D"], "atoms_that_move_A": [["O", 2.71], ["O", 2.13]], "O_at_the_top": {"height_A": 1.05, "neighbours_A": {"Hf": [2.04, 2.17, 2.38], "O": [2.45, 2.61]}, "next_atom_beyond_those_A": 2.72, "Voronoi_volume_A3": 14.8, "Bader_charge_e": -1.37}, "levels": {"r²SCAN": {"highest_filled": {"eV": 0.38, "share_near_the_defect": 0.0}, "lowest_empty": {"eV": 4.08, "share_near_the_defect": 0.83}}, "HSE06": {"highest_filled": {"eV": 0.41, "share_near_the_defect": 0.0}, "lowest_empty": {"eV": 5.13, "share_near_the_defect": 0.84}}}, "top_over_its_two_ends_eV": {"r²SCAN": [1.84, 0.32]}, "top_over_the_lowest_form_eV": {"r²SCAN": 1.84}}], "lowest_route_along_[100]": {"hops_in_a_repeat": 2, "repeat_A": {"[100]": 5.11, "normal to [100]": 0.0}, "highest_hop": 2, "migration_barrier_eV": {"r²SCAN": 1.77, "HSE06": 1.87, "DD-PBE0": 1.84, "PBEsol": 1.73}}, "lowest_route_along_the_normal_to_[100]": {"hops_in_a_repeat": 2, "repeat_A": {"[100]": 0.87, "normal to [100]": 7.36}, "highest_hop": 3, "migration_barrier_eV": {"r²SCAN": 1.84, "HSE06": 1.91, "DD-PBE0": 1.89, "PBEsol": 1.73}}}], "result": {"in the perfect crystal": {"migration_barrier_eV": {"r²SCAN": 0.81, "HSE06": 0.84, "DD-PBE0": 0.83, "PBEsol": 0.77}}, "along [100]": {"migration_barrier_eV": {"r²SCAN": 1.77, "HSE06": 1.87, "DD-PBE0": 1.84, "PBEsol": 1.73}}, "along the normal to [100]": {"migration_barrier_eV": {"r²SCAN": 1.84, "HSE06": 1.91, "DD-PBE0": 1.89, "PBEsol": 1.73}}, "easiest_direction_less_the_perfect_crystal_eV": {"r²SCAN": 0.96, "HSE06": 1.03, "DD-PBE0": 1.01, "PBEsol": 0.96}, "agreement": "The methods agree on the sign. In r²SCAN, HSE06, DD-PBE0 and PBEsol the migration barrier is higher along the boundary. They span 0.07 eV, or 7% of the largest. A charged cell gives no segregation energy, so this doesn't say whether the boundary carries more or less than the crystal. A barrier can be higher only because the defect is bound.", "log10_rates": {"about": "The common logarithm of (kT/h) exp(−E/kT), per second, with that migration barrier as E. The prefactor is assumed, and entropies and correlation are left out, so it may be off by a few powers of ten. It's for a defect that is already there.", "at_400_C": {"easiest direction": {"r²SCAN": -0.1, "HSE06": -0.9, "DD-PBE0": -0.6, "PBEsol": 0.2, "spread": 1.1}, "perfect crystal": {"r²SCAN": 7.1, "HSE06": 6.9, "DD-PBE0": 6.9, "PBEsol": 7.4, "spread": 0.5}}, "at_1000_C": {"easiest direction": {"r²SCAN": 6.4, "HSE06": 6.0, "DD-PBE0": 6.1, "PBEsol": 6.6, "spread": 0.6}, "perfect crystal": {"r²SCAN": 10.2, "HSE06": 10.1, "DD-PBE0": 10.1, "PBEsol": 10.4, "spread": 0.3}}}}, "structures": {"of": "the O vacancy, at the boundary, relaxed in r²SCAN", "cell_A": [[9.3556, -7.3571, 0.0], [5.9847, 7.3571, 0.0], [-0.0218, 0.1695, 32.8333]], "boundary_at_z_A": 16.42, "symbols": "Hf Hf Hf Hf Hf Hf Hf Hf Hf Hf Hf Hf O O O O O O O O O O O O O O O O O O O O O O O O O O O Hf Hf Hf Hf Hf Hf Hf Hf Hf Hf Hf Hf Hf Hf Hf Hf Hf Hf Hf Hf Hf Hf Hf Hf Hf Hf Hf Hf Hf Hf Hf Hf Hf Hf Hf Hf Hf Hf Hf Hf Hf Hf Hf Hf Hf Hf Hf Hf Hf Hf Hf Hf Hf Hf Hf Hf Hf Hf Hf Hf Hf Hf Hf Hf Hf Hf Hf Hf Hf Hf Hf Hf Hf Hf Hf Hf Hf Hf Hf Hf Hf Hf Hf Hf Hf Hf Hf Hf Hf Hf Hf Hf Hf Hf Hf Hf O O O O O O O O O O O O O O O O O O O O O O O O O O O O O O O O O O O O O O O O O O O O O O O O O O O O O O O O O O O O O O O O O O O O O O O O O O O O O O O O O O O O O O O O O O O O O O O O O O O O O O O O O O O O O O O O O O O O O O O O O O O O O O O O O O O O O O O O O O O O O O O O O O O O O O O O O O O O O O O O O O O O O O O O O O O O O O O O O O O O O O O O O O O O", "lowest_form_A": [[5.15, 6.66, 30.52], [4.84, 2.72, 30.76], [2.14, 1.22, 32.44], [2.81, 4.78, 32.51], [10.27, 6.66, 30.52], [9.95, 2.72, 30.76], [7.25, 1.22, 32.44], [7.92, 4.78, 32.51], [15.38, 6.66, 30.52], [15.07, 2.72, 30.76], [12.37, 1.22, 32.44], [13.04, 4.78, 32.51], [0.29, 0.62, 0.23], [1.7, 5.39, 1.12], [0.68, 0.89, 30.3], [4.06, 4.68, 30.62], [3.3, 1.21, 30.68], [1.67, 5.6, 31.04], [1.12, 3.09, 32.28], [4.02, 6.58, 32.41], [3.61, 2.86, 32.51], [5.4, 0.62, 0.23], [6.82, 5.39, 1.12], [5.79, 0.89, 30.3], [9.18, 4.68, 30.62], [8.42, 1.21, 30.68], [6.78, 5.6, 31.04], [6.23, 3.09, 32.28], [9.13, 6.58, 32.41], [8.73, 2.86, 32.51], [10.51, 0.62, 0.23], [11.93, 5.39, 1.12], [10.91, 0.89, 30.3], [14.29, 4.68, 30.62], [13.53, 1.21, 30.68], [11.9, 5.6, 31.04], [11.35, 3.09, 32.28], [14.25, 6.58, 32.41], [13.84, 2.86, 32.51], [4.78, 2.35, 1.47], [5.2, 6.49, 1.65], [2.54, 4.57, 2.96], [2.06, 1.17, 3.35], [4.77, 6.12, 5.05], [4.31, 2.76, 5.42], [1.67, 0.92, 6.65], [2.11, 4.91, 6.92], [3.89, 2.45, 8.79], [4.33, 6.44, 9.07], [1.67, 4.6, 10.3], [1.25, 1.23, 10.59], [3.89, 6.14, 12.41], [3.47, 2.78, 12.75], [0.86, 0.92, 13.96], [1.15, 4.98, 14.29], [2.93, 2.53, 16.05], [3.58, 6.33, 16.16], [1.09, 4.79, 17.84], [0.77, 0.88, 18.17], [3.43, 2.72, 19.4], [3.83, 6.11, 19.73], [1.21, 1.24, 21.55], [1.63, 4.62, 21.84], [4.3, 6.5, 23.08], [3.87, 2.52, 23.38], [2.08, 5.01, 25.22], [1.64, 1.02, 25.52], [4.32, 2.91, 26.75], [4.76, 6.29, 27.08], [2.13, 1.43, 28.86], [2.51, 4.84, 29.18], [9.89, 2.35, 1.47], [10.31, 6.49, 1.65], [7.65, 4.57, 2.96], [7.17, 1.17, 3.35], [9.89, 6.12, 5.05], [9.43, 2.75, 5.42], [6.78, 0.92, 6.66], [7.22, 4.9, 6.92], [9.0, 2.44, 8.78], [9.45, 6.42, 9.05], [6.8, 4.6, 10.29], [6.33, 1.22, 10.66], [9.07, 6.15, 12.37], [8.58, 2.74, 12.74], [5.88, 0.84, 14.08], [6.4, 4.88, 14.22], [8.26, 2.67, 16.06], [8.98, 6.22, 16.14], [6.3, 4.86, 17.84], [5.89, 0.88, 18.05], [8.53, 2.7, 19.41], [8.95, 6.11, 19.73], [6.3, 1.24, 21.51], [6.75, 4.62, 21.84], [9.42, 6.5, 23.08], [8.98, 2.52, 23.39], [7.2, 5.01, 25.22], [6.75, 1.02, 25.51], [9.44, 2.91, 26.75], [9.87, 6.29, 27.08], [7.24, 1.43, 28.86], [7.63, 4.84, 29.18], [15.0, 2.35, 1.47], [15.42, 6.49, 1.65], [12.76, 4.57, 2.96], [12.29, 1.17, 3.35], [15.0, 6.12, 5.05], [14.54, 2.76, 5.41], [11.9, 0.92, 6.66], [12.34, 4.9, 6.92], [14.11, 2.44, 8.78], [14.55, 6.42, 9.06], [11.91, 4.58, 10.3], [11.45, 1.21, 10.64], [14.12, 6.15, 12.37], [13.65, 2.74, 12.76], [11.0, 0.85, 14.06], [11.45, 4.97, 14.29], [13.41, 2.72, 16.06], [14.05, 6.3, 16.16], [11.37, 4.8, 17.84], [11.0, 0.89, 18.1], [13.64, 2.69, 19.43], [14.04, 6.11, 19.73], [11.42, 1.23, 21.54], [11.85, 4.61, 21.85], [14.53, 6.5, 23.07], [14.09, 2.52, 23.39], [12.31, 5.01, 25.22], [11.86, 1.02, 25.52], [14.55, 2.91, 26.75], [14.98, 6.3, 27.08], [12.35, 1.43, 28.86], [12.74, 4.84, 29.18], [3.03, 0.94, 1.43], [4.08, 4.46, 1.46], [1.39, 2.93, 2.32], [0.2, 0.62, 2.7], [3.58, 6.49, 3.21], [3.68, 2.71, 3.37], [0.76, 5.45, 3.48], [0.99, 1.93, 4.92], [3.17, 4.63, 5.0], [3.24, 0.8, 5.16], [1.4, 6.71, 5.98], [5.46, 4.35, 6.03], [2.76, 2.87, 6.93], [3.68, 6.4, 7.06], [5.03, 1.82, 7.24], [0.97, 5.54, 8.52], [2.32, 0.97, 8.69], [3.26, 4.5, 8.85], [0.53, 3.01, 9.7], [4.59, 0.64, 9.76], [2.76, 6.54, 10.59], [2.82, 2.73, 10.75], [5.1, 5.56, 10.91], [5.21, 1.84, 12.28], [2.33, 4.65, 12.38], [2.42, 0.84, 12.51], [4.64, 4.36, 13.37], [1.86, 2.88, 14.24], [2.88, 6.37, 14.31], [4.24, 1.95, 14.66], [5.6, 6.71, 13.55], [2.49, 4.56, 16.13], [1.72, 0.88, 16.11], [5.24, 5.25, 16.03], [4.27, 1.97, 17.46], [2.59, 6.33, 17.92], [1.84, 2.8, 17.97], [5.3, 6.7, 18.31], [4.6, 4.3, 18.84], [2.34, 0.8, 19.64], [2.28, 4.65, 19.8], [5.07, 1.57, 19.88], [5.11, 5.71, 21.21], [2.77, 2.71, 21.4], [2.74, 6.57, 21.6], [0.4, 3.07, 22.25], [4.65, 0.7, 22.6], [3.2, 4.55, 23.28], [2.31, 1.07, 23.47], [0.84, 5.41, 23.64], [5.12, 2.12, 24.92], [3.64, 6.47, 25.08], [2.75, 2.98, 25.28], [1.28, 6.83, 25.94], [5.56, 4.46, 26.34], [3.21, 0.95, 26.96], [3.18, 4.84, 27.15], [0.83, 1.77, 27.33], [0.88, 6.01, 28.65], [3.68, 2.87, 28.75], [3.63, 6.73, 28.96], [1.3, 3.27, 29.52], [8.14, 0.94, 1.43], [9.2, 4.46, 1.46], [6.5, 2.93, 2.32], [5.31, 0.62, 2.7], [8.69, 6.49, 3.21], [8.79, 2.71, 3.37], [5.88, 5.46, 3.48], [6.1, 1.92, 4.92], [8.28, 4.63, 5.0], [8.35, 0.8, 5.16], [6.51, 6.71, 5.99], [10.57, 4.35, 6.04], [7.86, 2.86, 6.92], [8.79, 6.39, 7.05], [10.14, 1.81, 7.23], [6.07, 5.51, 8.52], [7.42, 0.97, 8.71], [8.36, 4.49, 8.82], [5.62, 3.02, 9.76], [9.71, 0.64, 9.76], [7.88, 6.55, 10.58], [7.94, 2.72, 10.75], [10.12, 5.41, 10.82], [10.34, 1.87, 12.26], [7.44, 4.65, 12.36], [7.52, 0.84, 12.53], [10.92, 6.69, 13.05], [9.7, 4.4, 13.44], [7.01, 2.84, 14.27], [8.02, 6.41, 14.33], [9.39, 1.92, 14.62], [10.81, 6.75, 15.5], [7.55, 4.6, 16.07], [7.06, 0.92, 16.17], [10.04, 4.44, 16.25], [9.39, 1.94, 17.55], [7.78, 6.35, 17.87], [6.98, 2.85, 17.93], [10.37, 6.65, 18.24], [9.75, 4.27, 19.02], [7.43, 0.81, 19.6], [7.37, 4.68, 19.8], [10.17, 1.53, 19.92], [10.25, 5.76, 21.23], [7.87, 2.71, 21.4], [7.86, 6.57, 21.61], [5.5, 3.07, 22.22], [9.77, 0.7, 22.62], [8.32, 4.55, 23.28], [7.41, 1.07, 23.46], [5.95, 5.4, 23.64], [10.23, 2.12, 24.92], [8.76, 6.47, 25.09], [7.86, 2.98, 25.28], [6.39, 6.83, 25.94], [10.68, 4.46, 26.34], [8.32, 0.95, 26.96], [8.3, 4.84, 27.15], [5.94, 1.77, 27.32], [6.0, 6.01, 28.65], [8.8, 2.87, 28.75], [8.74, 6.73, 28.96], [6.41, 3.27, 29.52], [13.26, 0.94, 1.43], [14.31, 4.46, 1.46], [11.62, 2.93, 2.32], [10.42, 0.62, 2.7], [13.8, 6.49, 3.21], [13.9, 2.71, 3.37], [10.99, 5.45, 3.48], [11.22, 1.93, 4.92], [13.4, 4.63, 5.0], [13.47, 0.8, 5.16], [11.62, 6.71, 5.99], [15.69, 4.36, 6.04], [12.98, 2.86, 6.92], [13.9, 6.39, 7.05], [15.26, 1.83, 7.22], [11.2, 5.53, 8.52], [12.54, 0.96, 8.71], [13.47, 4.49, 8.83], [10.76, 2.99, 9.71], [14.85, 0.65, 9.7], [12.97, 6.54, 10.58], [13.05, 2.71, 10.75], [15.23, 5.44, 10.83], [15.42, 1.78, 12.23], [12.53, 4.62, 12.38], [12.62, 0.82, 12.55], [15.96, 6.69, 13.1], [14.82, 4.36, 13.39], [12.15, 2.88, 14.29], [13.2, 6.39, 14.33], [14.53, 1.87, 14.66], [15.98, 6.69, 15.59], [12.64, 4.65, 16.1], [12.18, 0.94, 16.16], [15.15, 4.4, 16.22], [14.5, 1.93, 17.56], [12.86, 6.33, 17.9], [12.1, 2.83, 17.95], [15.46, 6.63, 18.26], [14.86, 4.26, 19.02], [12.55, 0.8, 19.62], [12.49, 4.65, 19.81], [15.29, 1.55, 19.96], [15.35, 5.75, 21.22], [12.99, 2.7, 21.42], [12.96, 6.58, 21.6], [10.61, 3.07, 22.23], [14.89, 0.69, 22.62], [13.43, 4.55, 23.28], [12.52, 1.06, 23.47], [11.07, 5.41, 23.64], [15.34, 2.12, 24.92], [13.87, 6.48, 25.08], [12.98, 2.98, 25.28], [11.51, 6.83, 25.94], [15.79, 4.46, 26.34], [13.44, 0.95, 26.96], [13.41, 4.84, 27.15], [11.05, 1.77, 27.33], [11.11, 6.01, 28.65], [13.91, 2.87, 28.75], [13.85, 6.73, 28.96], [11.52, 3.27, 29.52]], "top_of_the_easiest_route_A": [[5.15, 6.66, 30.52], [4.84, 2.72, 30.76], [2.14, 1.22, 32.44], [2.81, 4.78, 32.51], [10.27, 6.66, 30.52], [9.95, 2.72, 30.76], [7.25, 1.22, 32.44], [7.92, 4.78, 32.51], [15.38, 6.66, 30.52], [15.07, 2.72, 30.76], [12.37, 1.22, 32.44], [13.04, 4.78, 32.51], [0.29, 0.62, 0.23], [1.7, 5.39, 1.12], [0.68, 0.89, 30.3], [4.06, 4.68, 30.62], [3.3, 1.21, 30.68], [1.67, 5.6, 31.04], [1.12, 3.09, 32.28], [4.02, 6.58, 32.41], [3.61, 2.86, 32.51], [5.4, 0.62, 0.23], [6.82, 5.39, 1.12], [5.79, 0.89, 30.3], [9.18, 4.68, 30.62], [8.42, 1.21, 30.68], [6.78, 5.6, 31.04], [6.23, 3.09, 32.28], [9.13, 6.58, 32.41], [8.73, 2.86, 32.51], [10.51, 0.62, 0.23], [11.93, 5.39, 1.12], [10.91, 0.89, 30.3], [14.29, 4.68, 30.62], [13.53, 1.21, 30.68], [11.9, 5.6, 31.04], [11.35, 3.09, 32.28], [14.25, 6.58, 32.41], [13.84, 2.86, 32.51], [4.77, 2.35, 1.47], [5.2, 6.49, 1.65], [2.54, 4.57, 2.96], [2.06, 1.17, 3.35], [4.78, 6.12, 5.05], [4.31, 2.76, 5.42], [1.67, 0.93, 6.66], [2.11, 4.91, 6.91], [3.88, 2.46, 8.78], [4.32, 6.44, 9.06], [1.68, 4.6, 10.29], [1.22, 1.25, 10.66], [3.92, 6.17, 12.38], [3.48, 2.8, 12.75], [0.79, 0.86, 14.05], [1.18, 5.02, 14.2], [3.14, 2.68, 16.06], [3.92, 6.45, 16.17], [1.14, 4.77, 18.02], [0.82, 0.88, 18.06], [3.47, 2.66, 19.44], [3.83, 6.1, 19.73], [1.19, 1.23, 21.52], [1.62, 4.6, 21.87], [4.3, 6.5, 23.08], [3.87, 2.51, 23.39], [2.09, 5.0, 25.22], [1.64, 1.02, 25.52], [4.32, 2.9, 26.76], [4.76, 6.29, 27.08], [2.12, 1.43, 28.86], [2.51, 4.84, 29.18], [9.89, 2.35, 1.47], [10.31, 6.49, 1.65], [7.65, 4.57, 2.96], [7.18, 1.17, 3.35], [9.89, 6.12, 5.05], [9.43, 2.76, 5.41], [6.78, 0.92, 6.66], [7.23, 4.91, 6.91], [9.0, 2.46, 8.78], [9.44, 6.44, 9.05], [6.8, 4.61, 10.27], [6.35, 1.25, 10.63], [9.08, 6.21, 12.36], [8.6, 2.81, 12.73], [5.94, 0.9, 14.03], [6.41, 5.0, 14.14], [8.29, 2.79, 16.06], [8.93, 6.29, 16.13], [6.3, 4.81, 17.96], [5.92, 0.87, 18.09], [8.57, 2.67, 19.42], [8.97, 6.11, 19.74], [6.32, 1.24, 21.54], [6.74, 4.62, 21.85], [9.42, 6.5, 23.08], [8.98, 2.52, 23.39], [7.2, 5.0, 25.22], [6.75, 1.02, 25.52], [9.44, 2.9, 26.76], [9.87, 6.29, 27.08], [7.24, 1.43, 28.86], [7.63, 4.84, 29.18], [15.0, 2.35, 1.47], [15.42, 6.48, 1.65], [12.76, 4.57, 2.96], [12.29, 1.17, 3.35], [15.0, 6.12, 5.05], [14.54, 2.76, 5.42], [11.9, 0.92, 6.66], [12.34, 4.91, 6.91], [14.11, 2.45, 8.79], [14.55, 6.43, 9.05], [11.91, 4.6, 10.29], [11.44, 1.23, 10.65], [14.14, 6.2, 12.34], [13.67, 2.77, 12.76], [10.96, 0.85, 14.05], [11.48, 5.01, 14.24], [13.24, 2.62, 16.04], [14.03, 6.48, 16.12], [11.36, 4.82, 17.81], [10.97, 0.82, 18.07], [13.62, 2.66, 19.4], [14.01, 6.11, 19.74], [11.42, 1.22, 21.53], [11.85, 4.6, 21.84], [14.53, 6.49, 23.08], [14.1, 2.51, 23.39], [12.31, 5.0, 25.22], [11.87, 1.02, 25.52], [14.55, 2.91, 26.76], [14.98, 6.29, 27.08], [12.35, 1.43, 28.86], [12.74, 4.84, 29.18], [3.03, 0.94, 1.43], [4.08, 4.46, 1.45], [1.39, 2.93, 2.32], [0.2, 0.62, 2.7], [3.58, 6.49, 3.2], [3.68, 2.71, 3.37], [0.76, 5.45, 3.48], [0.99, 1.94, 4.92], [3.17, 4.63, 5.0], [3.24, 0.8, 5.15], [1.4, 6.71, 5.97], [5.46, 4.36, 6.04], [2.75, 2.87, 6.92], [3.68, 6.4, 7.05], [5.02, 1.81, 7.23], [0.98, 5.55, 8.51], [2.32, 0.98, 8.7], [3.25, 4.5, 8.82], [0.54, 3.01, 9.7], [4.6, 0.66, 9.77], [2.76, 6.56, 10.59], [2.83, 2.73, 10.74], [5.01, 5.44, 10.83], [5.25, 1.91, 12.27], [2.35, 4.65, 12.34], [2.42, 0.89, 12.57], [5.81, 6.76, 13.02], [4.65, 4.43, 13.41], [2.01, 3.02, 14.32], [4.31, 1.92, 14.66], [5.74, 6.66, 15.48], [2.92, 6.31, 14.41], [1.9, 0.92, 16.15], [4.13, 4.47, 16.36], [4.31, 1.9, 17.53], [2.61, 6.27, 17.85], [1.95, 2.82, 17.98], [5.25, 6.63, 18.2], [4.69, 4.25, 19.08], [2.33, 0.79, 19.62], [2.32, 4.64, 19.86], [5.07, 1.48, 19.93], [5.14, 5.78, 21.22], [2.76, 2.68, 21.42], [2.75, 6.57, 21.6], [0.38, 3.06, 22.21], [4.67, 0.69, 22.64], [3.21, 4.54, 23.28], [2.3, 1.06, 23.47], [0.83, 5.39, 23.64], [5.12, 2.13, 24.92], [3.64, 6.47, 25.09], [2.75, 2.98, 25.28], [1.28, 6.83, 25.94], [5.56, 4.46, 26.35], [3.21, 0.95, 26.96], [3.18, 4.84, 27.15], [0.82, 1.76, 27.33], [0.89, 6.01, 28.65], [3.68, 2.87, 28.75], [3.63, 6.73, 28.96], [1.29, 3.27, 29.52], [8.14, 0.94, 1.43], [9.2, 4.46, 1.45], [6.51, 2.93, 2.32], [5.31, 0.62, 2.7], [8.69, 6.49, 3.2], [8.79, 2.71, 3.37], [5.88, 5.45, 3.48], [6.11, 1.94, 4.92], [8.29, 4.63, 5.0], [8.35, 0.8, 5.16], [6.52, 6.71, 5.97], [10.57, 4.36, 6.04], [7.87, 2.87, 6.92], [8.8, 6.41, 7.04], [10.14, 1.81, 7.23], [6.09, 5.56, 8.51], [7.43, 0.98, 8.7], [8.37, 4.51, 8.81], [5.65, 3.02, 9.69], [9.7, 0.65, 9.76], [7.89, 6.58, 10.59], [7.94, 2.75, 10.73], [10.13, 5.44, 10.82], [10.35, 1.9, 12.26], [7.47, 4.68, 12.34], [7.55, 0.88, 12.51], [10.93, 6.75, 13.07], [9.75, 4.45, 13.41], [7.05, 2.92, 14.25], [8.11, 6.4, 14.3], [9.4, 2.02, 14.61], [10.84, 6.62, 15.58], [7.29, 4.64, 16.1], [7.07, 0.95, 16.14], [9.9, 4.39, 16.32], [9.37, 1.9, 17.53], [7.77, 6.33, 17.91], [7.0, 2.83, 17.96], [10.39, 6.63, 18.28], [9.78, 4.25, 19.05], [7.45, 0.8, 19.64], [7.37, 4.68, 19.79], [10.18, 1.49, 19.91], [10.25, 5.76, 21.24], [7.88, 2.72, 21.41], [7.86, 6.57, 21.6], [5.49, 3.07, 22.21], [9.77, 0.68, 22.62], [8.32, 4.54, 23.29], [7.42, 1.06, 23.47], [5.94, 5.39, 23.64], [10.24, 2.13, 24.92], [8.76, 6.47, 25.09], [7.87, 2.98, 25.28], [6.39, 6.83, 25.93], [10.68, 4.46, 26.35], [8.32, 0.95, 26.96], [8.3, 4.84, 27.15], [5.94, 1.76, 27.33], [6.0, 6.01, 28.65], [8.79, 2.87, 28.75], [8.74, 6.73, 28.96], [6.41, 3.27, 29.52], [13.26, 0.94, 1.43], [14.31, 4.46, 1.45], [11.62, 2.93, 2.32], [10.42, 0.62, 2.7], [13.8, 6.49, 3.2], [13.9, 2.71, 3.37], [10.99, 5.45, 3.48], [11.22, 1.93, 4.92], [13.4, 4.63, 5.0], [13.46, 0.8, 5.16], [11.63, 6.71, 5.97], [15.68, 4.36, 6.04], [12.98, 2.86, 6.92], [13.9, 6.4, 7.05], [15.25, 1.81, 7.23], [11.21, 5.55, 8.51], [12.54, 0.97, 8.7], [13.48, 4.49, 8.82], [10.76, 3.0, 9.7], [14.82, 0.66, 9.78], [12.98, 6.56, 10.57], [13.05, 2.72, 10.76], [15.22, 5.42, 10.82], [15.47, 1.94, 12.29], [12.55, 4.66, 12.37], [12.64, 0.84, 12.59], [16.03, 6.73, 12.98], [14.8, 4.44, 13.44], [12.1, 2.91, 14.28], [13.18, 6.44, 14.3], [14.5, 1.94, 14.66], [15.83, 6.85, 15.42], [12.83, 4.63, 16.11], [12.08, 0.93, 16.15], [16.05, 4.44, 16.15], [14.52, 1.95, 17.49], [12.86, 6.35, 17.9], [12.07, 2.81, 17.94], [15.46, 6.62, 18.25], [14.82, 4.25, 18.99], [12.55, 0.77, 19.57], [12.47, 4.65, 19.8], [15.28, 1.52, 19.89], [15.36, 5.73, 21.21], [12.98, 2.68, 21.39], [12.96, 6.56, 21.61], [10.6, 3.06, 22.21], [14.89, 0.69, 22.63], [13.43, 4.53, 23.27], [12.53, 1.06, 23.47], [11.06, 5.38, 23.64], [15.35, 2.13, 24.92], [13.87, 6.46, 25.08], [12.98, 2.98, 25.28], [11.5, 6.83, 25.93], [15.79, 4.46, 26.35], [13.44, 0.95, 26.96], [13.41, 4.84, 27.15], [11.05, 1.76, 27.33], [11.12, 6.01, 28.65], [13.91, 2.87, 28.75], [13.85, 6.73, 28.96], [11.52, 3.27, 29.52]]}, "notes_on_the_results": {"doubts": ["For the O vacancy, at the boundary: the two grains differ in potential, which draws its charge to one side, and which a real boundary's space charge would partly screen."]}, "run_times": ["search for forms and paths on the learned potential PET-MAD (323 atoms): 11,793 s on 16 vCPUs (AMD EPYC).", "r²SCAN relaxations of forms, paths and saddles in the DFT code, 32 runs (323 atoms): 189 to 5,363 s each on 32 vCPUs (AMD EPYC, Intel Xeon).", "search for forms and paths on the learned potential PET-MAD, 8 runs (239 to 323 atoms): 2 to 986 s each on 8 vCPUs (AMD EPYC).", "r²SCAN single point, with a search for lower electronic states, in the DFT code, 12 runs (240 to 323 atoms): 27 to 48 s each on one H100.", "HSE06 stresses of the perfect crystal, for its lattice, in the DFT code (12 atoms): 42 s on 16 vCPUs (AMD EPYC).", "HSE06 single point, with a search for lower electronic states, in the DFT code, 3 runs (323 atoms): 149 to 152 s each on one H100.", "r²SCAN electronic permittivity of the perfect crystal (12 atoms): 29 s on 16 vCPUs (AMD EPYC).", "DD-PBE0 stresses of the perfect crystal, for its lattice, in the DFT code (12 atoms): 34 s on 16 vCPUs (AMD EPYC).", "DD-PBE0 single point, with a search for lower electronic states, in the DFT code, 3 runs (323 atoms): 174 to 180 s each on one H100.", "PBEsol stresses of the perfect crystal, for its lattice, in the DFT code (12 atoms): 10 s on 16 vCPUs (AMD EPYC).", "PBEsol single point, with a search for lower electronic states, in the DFT code, 3 runs (323 atoms): 27 s each on one H100.", "r²SCAN single point, with a search for lower electronic states, in the DFT code (324 atoms): 44 s on one H200.", "HSE06 single point, with a search for lower electronic states, in the DFT code, 4 runs (239 to 324 atoms): 76 to 144 s each on one H200.", "DD-PBE0 single point, with a search for lower electronic states, in the DFT code, 4 runs (239 to 324 atoms): 85 to 169 s each on one H200.", "PBEsol single point, with a search for lower electronic states, in the DFT code, 2 runs (240 to 324 atoms): 21 to 27 s each on one H200.", "r²SCAN band edges of the perfect crystal (12 atoms): 5 s on 16 vCPUs (AMD EPYC).", "HSE06 band edges of the perfect crystal (12 atoms): 14 s on 16 vCPUs (AMD EPYC).", "DD-PBE0 band edges of the perfect crystal (12 atoms): 16 s on 16 vCPUs (AMD EPYC).", "PBEsol band edges of the perfect crystal (12 atoms): 4 s on 16 vCPUs (AMD EPYC).", "r²SCAN relaxations of forms, paths and saddles in the DFT code, 3 runs (239 atoms): 164 to 711 s each on 16 vCPUs (AMD EPYC).", "r²SCAN single point, with a search for lower electronic states, in the DFT code, 3 runs (239 atoms): 529 to 610 s each on 16 vCPUs (AMD EPYC).", "PBEsol single point, with a search for lower electronic states, in the DFT code, 2 runs (239 atoms): 308 to 319 s each on 16 vCPUs (AMD EPYC)."]}